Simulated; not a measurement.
{"formula": "FrRa2Zn2F9", "space_group": "R3m", "property": "Bader charges", "method": {"name": "r²SCAN, with Bader's analysis of the density", "program": "our DFT code", "known_error": "In our tests on over 100 crystals, our DFT code's and VASP's mean charges of an element differed by 0.01 e in the median, and by about 0.3 e at most, in perchlorates, where our DFT code's match a calculation with all the electrons."}, "notes": ["A Bader charge is not an oxidation state: in a salt it's usually smaller, and in an alloy it also counts how the atoms share the space.", "Our own script averages the atoms' charges, and gives any maximum of the density on a bond between two like atoms of a non-metal or metalloid to those atoms.", "The values leave out spin–orbit coupling.", "The remaining notes are on the crystal's structure and ground state.", "Nearly all the compounds of Fr and Ra from which the hull is built are copies of like elements' compounds, so a missing competing phase is likelier than usual.", "The gap of a halide in r²SCAN is typically 25 to 35% too narrow, by our tests.", "With spin–orbit coupling a gap in r²SCAN is usually too narrow, so it needn't be nearer the real one than the gap without."], "values": {"mean_charges_e": {"Fr": 0.94, "Ra": 1.77, "Zn": 1.49, "F": -0.83}, "mean_basin_volumes_Å3": {"Fr": 30.9, "Ra": 26.3, "Zn": 8.8, "F": 13.8}}, "structure": {"cell": {"a": 5.991, "c": 21.732}, "sites": [["Fr", "3a", 0, 0, 0], ["Ra", "3a", 0, 0, 0.2154], ["Ra", "3a", 0, 0, 0.4235], ["Zn", "3a", 0, 0, 0.6084], ["Zn", "3a", 0, 0, 0.825], ["F", "9b", 0.1595, 0.8405, 0.5444], ["F", "9b", 0.1652, 0.8348, 0.3173], ["F", "9b", 0.1652, 0.8348, 0.7805]], "relaxed_in": "r²SCAN", "starting_structure": "a guess, made by putting other elements into another crystal's structure, with its cell estimated from like compounds, by learned potentials and a fit to DFT's volumes"}, "ground_state": {"method": "r²SCAN", "program": "our DFT code", "energy_above_hull_meV_per_atom": 15, "magnetic_order": "none"}, "run_times": {"this_property": ["Our DFT code, r²SCAN single point with Bader charges (14 atoms, 196 k-points): 60 s on 4 vCPUs (Intel Xeon)."]}}